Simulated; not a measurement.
{"series": "Ta at the grain boundaries of Rh (fcc)", "what_changes": "the boundary", "about": "These values are gathered from the members' own records, and the series may have further members that aren't given here. A pair of members is compared in the methods that have both. The methods disagree on it if two put it in opposite orders, each by more than any stated margin, and it's otherwise too close to tell if one is within that margin. Signs are counted likewise. A percentage is null where the mean size is within the margin. Agreement between methods doesn't show that they're right.", "quantities": [{"quantity": "segregation energy, in eV: the guest's lowest form at the boundary less its lowest in the bulk, so negative where it's bound", "methods_and_checks": ["r²SCAN relaxations, from a learned potential's search, with the other methods as single points on those structures, scaled to their own lattices. They're at 0 K, with one guest in a small periodic cell. In our tests on 14 cases in metals, twice the area moved the lowest segregation energy by 0.04 eV on average (6% of the mean size, and at most 0.20 eV), and the change in the work of separation by 0.05 eV on average (5% of the mean size, and at most 0.39 eV). Harder searches on other potentials found a form over 0.05 eV lower, in the bulk or at the boundary, in none of 40 random cases, and on the faces in 1 of 40. This sort missed its lab check, of segregation energies in metals. Differences between guests' enthalpies in one metal were off by 0.43 eV, or 139% of their measured size. The median of three of our higher-energy boundaries stood for a polycrystal. Ours is the lowest site's energy at 0 K, while a measurement is made hot, and averages over many sites."], "members": [{"member": "Σ3 (111)[1-10] symmetric tilt boundary", "r²SCAN": -0.08, "PBEsol": -0.08, "RPBE": -0.07}, {"member": "Σ11 (113)[1-10] symmetric tilt boundary", "r²SCAN": -0.02, "PBEsol": -0.04, "RPBE": -0.02}, {"member": "Σ3 (112)[1-10] symmetric tilt boundary", "r²SCAN": -0.1, "PBEsol": -0.11, "RPBE": -0.09}, {"member": "Σ9 (221)[1-10] symmetric tilt boundary", "r²SCAN": -0.21, "PBEsol": -0.22, "RPBE": -0.19}, {"member": "Σ5 (001) twist boundary", "r²SCAN": -0.19, "PBEsol": -0.19, "RPBE": -0.17}, {"member": "Σ9 (114)[1-10] symmetric tilt boundary", "r²SCAN": -0.41, "PBEsol": -0.48, "RPBE": -0.36}, {"member": "Σ7 (321)[-111] symmetric tilt boundary", "r²SCAN": -0.06, "PBEsol": -0.12, "RPBE": -0.05}, {"member": "Σ5 (210)[001] symmetric tilt boundary", "r²SCAN": -0.1, "PBEsol": -0.12, "RPBE": -0.09}, {"member": "Σ5 (310)[001] symmetric tilt boundary", "r²SCAN": -0.23, "PBEsol": -0.22, "RPBE": -0.2}], "agreement": {"margin": 0.05, "all methods": {"on_each_member's_sign": {"agree": 7, "disagree": 0, "too_close_to_tell": 2}, "on_each_pair's_order": {"agree": 25, "disagree": 0, "too_close_to_tell": 11}}, "PBEsol against r²SCAN": {"on_each_member's_sign": {"agree": 8, "disagree": 0, "too_close_to_tell": 1}, "on_each_pair's_order": {"agree": 25, "disagree": 0, "too_close_to_tell": 11}, "mean_difference": -0.02, "mean_absolute_difference_as_percent_of_the_mean_size": 14.3, "mean_absolute_difference_in_changes_between_members_as_percent_of_their_mean_size": 22.7}, "RPBE against r²SCAN": {"on_each_member's_sign": {"agree": 7, "disagree": 0, "too_close_to_tell": 2}, "on_each_pair's_order": {"agree": 25, "disagree": 0, "too_close_to_tell": 11}, "mean_difference": 0.0178, "mean_absolute_difference_as_percent_of_the_mean_size": 11.4, "mean_absolute_difference_in_changes_between_members_as_percent_of_their_mean_size": 12.0}}}, {"quantity": "change in the ideal work of separation, in eV for each guest, when the boundary is parted into two free faces, with the guest in its lowest form on or just under either face", "methods_and_checks": ["r²SCAN relaxations, from a learned potential's search, with the other methods as single points on those structures, scaled to their own lattices. They're at 0 K, with one guest in a small periodic cell. In our tests on 14 cases in metals, twice the area moved the lowest segregation energy by 0.04 eV on average (6% of the mean size, and at most 0.20 eV), and the change in the work of separation by 0.05 eV on average (5% of the mean size, and at most 0.39 eV). Harder searches on other potentials found a form over 0.05 eV lower, in the bulk or at the boundary, in none of 40 random cases, and on the faces in 1 of 40. This sort passed its lab check, of the sign of a guest's effect on cohesion in metals. Most of those measurements are loose, and the size of the change is unchecked."], "members": [{"member": "Σ3 (111)[1-10] symmetric tilt boundary", "note": "In r²SCAN, on the faces, the cell without the guest is magnetic, which may be an artefact.", "r²SCAN": -0.33, "PBEsol": -0.32, "RPBE": -0.31}, {"member": "Σ11 (113)[1-10] symmetric tilt boundary", "r²SCAN": -0.05, "PBEsol": -0.05, "RPBE": -0.06}, {"member": "Σ3 (112)[1-10] symmetric tilt boundary", "r²SCAN": -0.17, "PBEsol": -0.17, "RPBE": -0.17}, {"member": "Σ9 (221)[1-10] symmetric tilt boundary", "note": "In r²SCAN, on the faces, the cell without the guest is magnetic, which may be an artefact.", "r²SCAN": -0.22, "PBEsol": -0.23, "RPBE": -0.23}, {"member": "Σ5 (001) twist boundary", "r²SCAN": -0.24, "PBEsol": -0.2, "RPBE": -0.21}, {"member": "Σ9 (114)[1-10] symmetric tilt boundary", "note": "In r²SCAN, on the faces, the cell without the guest is magnetic, which may be an artefact. So its faces are metastable, and the value of a guest that disturbs them is unsure by up to about 0.5 eV.", "r²SCAN": -0.19, "PBEsol": -0.12, "RPBE": -0.2}, {"member": "Σ7 (321)[-111] symmetric tilt boundary", "note": "In r²SCAN, on the faces, the cell without the guest is magnetic, which may be an artefact.", "r²SCAN": -0.26, "PBEsol": -0.21, "RPBE": -0.24}, {"member": "Σ5 (210)[001] symmetric tilt boundary", "note": "In r²SCAN, on the faces, the cell without the guest is magnetic, which may be an artefact.", "r²SCAN": -0.21, "PBEsol": -0.19, "RPBE": -0.19}, {"member": "Σ5 (310)[001] symmetric tilt boundary", "r²SCAN": -0.15, "PBEsol": -0.15, "RPBE": -0.15}], "agreement": {"margin": 0.05, "all methods": {"on_each_member's_sign": {"agree": 8, "disagree": 0, "too_close_to_tell": 1}, "on_each_pair's_order": {"agree": 17, "disagree": 0, "too_close_to_tell": 19}}, "PBEsol against r²SCAN": {"on_each_member's_sign": {"agree": 8, "disagree": 0, "too_close_to_tell": 1}, "on_each_pair's_order": {"agree": 18, "disagree": 0, "too_close_to_tell": 18}, "mean_difference": 0.02, "mean_absolute_difference_as_percent_of_the_mean_size": 11.0, "mean_absolute_difference_in_changes_between_members_as_percent_of_their_mean_size": 35.2}, "RPBE against r²SCAN": {"on_each_member's_sign": {"agree": 8, "disagree": 0, "too_close_to_tell": 1}, "on_each_pair's_order": {"agree": 19, "disagree": 0, "too_close_to_tell": 17}, "mean_difference": 0.00667, "mean_absolute_difference_as_percent_of_the_mean_size": 6.6, "mean_absolute_difference_in_changes_between_members_as_percent_of_their_mean_size": 20.4}}}]}